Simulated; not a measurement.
{"formula": "SnAs4S7", "space_group": "P2_1/m", "property": "Bader charges", "method": {"name": "r²SCAN+rVV10, with Bader's analysis of the density", "program": "our DFT code", "known_error": "In our tests on over 100 crystals, our DFT code's and VASP's mean charges of an element differed by 0.01 e in the median, and by about 0.3 e at most, in perchlorates, where our DFT code's match a calculation with all the electrons."}, "notes": ["Sites are numbered by element in the order of the structure's list, and are given only where an element's atoms differ by 0.05 e or more.", "A Bader charge is not an oxidation state: in a salt it's usually smaller, and in an alloy it also counts how the atoms share the space.", "Our own script averages the atoms' charges, and gives any maximum of the density on a bond between two like atoms of a non-metal or metalloid to those atoms.", "The values leave out spin–orbit coupling."], "caution": "The crystal's structure or ground state is in some doubt; see the notes after the results.", "structure": {"cell": {"a": 10.969, "b": 3.619, "c": 14.017, "beta": 104.45}, "sites": [["Sn", "2e", 0.1181, 0.25, 0.2802], ["As", "2e", 0.426, 0.25, 0.8906], ["As", "2e", 0.5505, 0.25, 0.6317], ["As", "2e", 0.8319, 0.25, 0.0363], ["As", "2e", 0.8478, 0.25, 0.4785], ["S", "2e", 0.0106, 0.25, 0.6108], ["S", "2e", 0.0341, 0.25, 0.8964], ["S", "2e", 0.2656, 0.25, 0.4627], ["S", "2e", 0.3946, 0.25, 0.0432], ["S", "2e", 0.5569, 0.25, 0.3186], ["S", "2e", 0.7182, 0.25, 0.7611], ["S", "2e", 0.7389, 0.25, 0.1653]], "relaxed_in": "r²SCAN+rVV10", "starting_structure": "a guess, made by putting other elements into another crystal's structure, and relaxing or resizing it with learned potentials"}, "values": {"mean_charges_e": {"Sn": 1.13, "As": 0.89, "S": -0.67}, "charges_of_unlike_sites_e": {"As1": 0.91, "As2": 0.85, "As3": 0.88, "As4": 0.91, "S1": -0.74, "S2": -0.66, "S3": -0.71, "S4": -0.62, "S5": -0.6, "S6": -0.77, "S7": -0.57}, "mean_basin_volumes_Å3": {"Sn": 20.9, "As": 18.3, "S": 25.0}}, "ground_state": {"method": "r²SCAN+rVV10", "program": "our DFT code", "energy_above_hull_meV_per_atom": 77, "magnetic_order": "none"}, "notes_on_the_results": {"notes": ["The remaining notes are on the crystal's structure and ground state.", "In r²SCAN+rVV10, a gap as narrow as this crystal's is often half the real one, or less."]}, "run_times": {"this_property": ["Our DFT code, r²SCAN+rVV10 single point with Bader charges (24 atoms, 72 k-points): 27 s on 16 vCPUs (AMD EPYC)."]}}